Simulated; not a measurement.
{"film": "amorphous In–Mg–Zn oxide (In:Mg:Zn = 3:1:2)", "atoms_in_a_cell": {"In": 36, "Mg": 12, "Zn": 24, "O": 90}, "method": "Plane-wave PAW calculations in our DFT code, on periodic amorphous cells of 52 to 72 metal atoms, which a learned potential quenched and r²SCAN relaxed. The other methods are single points there, and the nuclei are at rest. DD-PBE0 has 1/ε∞ of exact exchange, and HISS is a double range-separated hybrid. DD-RSH-CAM has Thomas and Fermi's range here, counting any filled outer d shells, which isn't fitted to ε(q) as the published method's is. In the gaps that share is 0.265 and that range 1.26 Å⁻¹, while for ε∞ DD-PBE0's share is 1.11 over r²SCAN's ε∞ of the cell. The structures are from the one k-point (¼, ¼, ¼), and the levels and masses from a 2×2×2 mesh that includes Γ. Permittivities are by perturbation theory, with the field on a shifted 2×2×2 mesh in r²SCAN, and at that one k-point in DD-PBE0, which lowered a hybrid's ε∞ by 1% in a cell of InGaZnO₄. The middle of the smooth cutoff is at 540 eV, or 510 in the hybrids and 570 in TASK, and the ageing's trials were at 330.", "film's_making": "The film is modelled by 6 cubic and periodic cells of 162 atoms, with no surface and no hydrogen of their own. They're fully oxidised (In at +3, Mg at +2, Zn at +2), so no cation dopes them, and they have no carriers. A learned potential cooled each from a melt, at 30 K/ps from 1,900 to 700 K, at no pressure. Its cations began mixed at random, and cells so small can't show whether they would separate. 1 more of this film's cells was dropped for beginning to crystallise. r²SCAN relaxed the cells to zero pressure, though a cube keeps a shear stress, mostly of 1 to 2 GPa, and aged them: it put a vacancy (neutral, and +2) or a proton at each O, or a hydride beside each metal atom, relaxed, undid that and relaxed again, and kept forms that were over 0.04 eV lower with no O–O or metal–metal bond. A wider search can still find lower ones. A sputtered or ALD film isn't made so, and its structure may differ.", "definitions": "The gap is from the highest filled level to the lowest empty one. The former is a localised tail state, so it isn't a Tauc gap. An edge's zero is the electrostatic potential within 0.5 Å of the O nuclei, less the free atom's, as a mean. It depends on the PAW datasets, so only changes between films in one method mean anything. Those aren't band offsets, since the zero moves with O's neighbours, as a core level does. The mass is the mean of three at the conduction band's minimum, with no carriers. The ions' part is harmonic and at fixed strain, and one soft mode can raise it greatly, so a film's is its cells' median. A metal atom is bonded to each O within 2.65 Å for In, 2.65 Å for Mg and 2.5 Å for Zn. The number of atoms that a state is spread over is the inverse of the sum of their shares' squares. Bragg strength is the mean of the three largest |⟨exp(ik·r)⟩|², and crystal-like atoms are counted by Steinhardt's q₆, each for the more ordered of the cations and the anions. A cell that passed 0.35 or 25% was dropped.", "known_errors": "The following tests are of the same methods in amorphous In–Ga–Zn oxides, and not in this film. In one cell of InGaZnO₄, Γ alone gave gaps within 0.05 eV (1.1%) of this mesh's in r²SCAN, TASK, HSE06, PBE0, DD-RSH-CAM and G₀W₀, and finer meshes raised r²SCAN's ε∞ by 0.4%. G₀W₀'s gap there, at Γ, was 21% wider from HSE06 than from r²SCAN. Before any ageing, eight cells of InGaZnO₄ that were three times as large had mean gaps at Γ 11 ± 4% narrower in r²SCAN and 7 ± 2% in HSE06 than eight of 168 atoms (with standard errors). So the gap isn't converged in size, probably since a larger cell holds a deeper tail state. In r²SCAN those cells were 1.3 ± 0.8% denser, and their mean bonds 0.1 to 0.2% longer. For ten cells drawn at random across the films, r²SCAN in VASP (at 600 eV, with its own PAW datasets) gave gaps at Γ 1.2 to 2.7% narrower than our DFT code's, and pressures of 0.8 to 1.1 GPa, which our DFT code's stiffnesses turn into 0.8 to 1.2% more volume. With harder datasets, at 750 eV and Γ alone, one of them had −0.6 GPa.", "lab_check": "Measured amorphous oxides with Sn, Si or Mg were compared with the nearest of our films, or with a mean of two. Films with W, Al, Hf or any other added cation weren't checked, nor were any masses, edges or permittivities. Four densities, of In–Si and In–Sn oxides, were 7.2% off in r²SCAN (root mean square), and their changes by 60% of the measured ones, which misses our bars of 5 and 50%. In–Si's three were 5 to 9% too high and In–Sn's 4% too low, but they were measured in different ways. With no bar set, ours were 16 and 21% denser than an ALD Sn–Zn oxide and SnO₂ from solution. The peaks of nine In–O, Sn–O and Zn–O bond lengths were 0.8% off (root mean square), within our bar of 2%. Against six measured gaps of oxides with Sn or Mg, HSE06's were 17 to 45% too narrow (31% on average), which misses our bar of 15%, r²SCAN's 63% and TASK's 36%, while DD-RSH-CAM's were on average 18% too wide. HISS's and DD-PBE0's were 12 and 15% off, either way (root mean squares). No method gave the changes from film to film better than guessing none, though the papers' ways of reading a gap differ by about as much as their films do. A measured gap is an extrapolated onset, which leaves out the tail states that set these.", "cell": 1, "structure_in_r²SCAN": {"cube's_side_Å": 12.7688, "positions_Å": ["In 6.368 0.820 4.932", "In 5.211 4.399 9.815", "In 1.364 9.944 9.404", "In 8.749 8.930 12.703", "In 3.976 5.616 6.551", "In 11.764 5.119 9.356", "In 6.429 3.667 0.893", "In 8.237 1.319 2.185", "In 6.654 3.409 6.672", "In 0.639 6.854 6.771", "In 5.167 8.559 1.567", "In 4.590 0.930 2.108", "In 1.048 2.541 3.025", "In 9.059 6.933 9.706", "In 5.573 8.645 4.982", "In 12.375 10.362 0.247", "In 2.041 6.145 9.792", "In 6.927 11.115 2.279", "In 11.383 11.040 6.105", "In 2.543 6.872 3.890", "In 9.331 6.203 6.385", "In 1.006 2.806 9.892", "In 2.297 9.452 6.018", "In 3.861 5.689 0.285", "In 11.887 7.765 11.079", "In 11.362 1.176 4.646", "In 4.532 1.290 11.296", "In 1.841 8.067 0.387", "In 11.225 3.605 6.925", "In 11.259 7.173 1.431", "In 8.842 0.895 7.166", "In 12.274 5.131 4.177", "In 9.677 4.258 12.208", "In 8.762 3.772 4.299", "In 10.713 1.393 9.954", "In 6.833 11.509 12.071", "Mg 1.337 3.698 6.388", "Mg 6.661 6.268 11.599", "Mg 12.209 1.327 12.498", "Mg 9.323 10.701 9.362", "Mg 1.638 0.021 10.954", "Mg 9.756 11.934 12.765", "Mg 3.623 1.746 5.333", "Mg 3.669 11.219 3.530", "Mg 1.094 0.456 7.654", "Mg 6.369 10.979 7.418", "Mg 6.457 6.570 8.131", "Mg 3.729 11.296 0.334", "Zn 8.470 3.904 9.164", "Zn 11.031 3.445 1.790", "Zn 11.412 8.658 8.013", "Zn 10.390 10.925 3.117", "Zn 0.347 4.715 12.751", "Zn 11.028 8.115 4.800", "Zn 4.314 11.073 9.970", "Zn 3.477 2.829 8.101", "Zn 1.304 12.482 4.929", "Zn 0.603 9.473 3.549", "Zn 6.067 5.737 3.444", "Zn 8.252 11.270 4.963", "Zn 6.759 8.991 9.955", "Zn 1.175 12.707 1.627", "Zn 8.335 1.483 11.718", "Zn 2.506 2.683 0.145", "Zn 8.498 5.920 1.645", "Zn 4.335 8.421 11.303", "Zn 3.579 12.022 7.485", "Zn 3.929 4.063 3.240", "Zn 6.270 1.008 8.953", "Zn 8.302 8.273 3.419", "Zn 8.428 9.084 6.923", "Zn 4.199 8.360 8.187", "O 0.547 9.145 1.668", "O 8.837 10.745 11.456", "O 0.542 9.383 11.280", "O 0.550 9.450 7.527", "O 12.727 1.096 10.553", "O 5.547 4.813 7.753", "O 3.189 4.529 9.274", "O 2.973 12.190 1.933", "O 1.797 11.968 9.028", "O 3.256 3.623 6.311", "O 8.257 7.333 7.832", "O 6.662 0.655 10.996", "O 1.560 2.312 7.977", "O 10.321 5.233 1.299", "O 0.980 1.804 1.045", "O 12.598 12.652 6.260", "O 10.288 0.769 11.923", "O 6.966 9.666 0.756", "O 3.078 2.438 3.476", "O 5.324 4.611 11.837", "O 10.455 1.838 6.389", "O 9.892 4.964 8.120", "O 10.462 8.609 9.699", "O 3.308 9.350 9.692", "O 1.923 10.760 4.386", "O 10.888 8.751 12.703", "O 10.464 4.728 5.195", "O 6.296 2.148 2.577", "O 3.986 10.144 7.019", "O 9.102 7.893 5.148", "O 10.018 2.317 3.104", "O 10.956 11.363 1.380", "O 7.411 12.386 6.452", "O 7.632 2.311 8.251", "O 8.138 12.440 0.876", "O 3.045 7.109 1.895", "O 0.060 6.738 0.030", "O 5.262 7.385 6.734", "O 9.231 2.921 10.612", "O 4.461 2.190 0.416", "O 7.612 10.059 8.621", "O 2.584 6.917 7.655", "O 4.870 2.317 9.435", "O 6.971 9.879 5.838", "O 11.607 3.306 12.658", "O 2.467 1.904 11.117", "O 5.337 7.237 12.740", "O 0.088 4.879 7.423", "O 7.827 5.205 12.746", "O 11.757 6.986 3.406", "O 7.633 4.727 2.864", "O 0.311 0.563 3.457", "O 3.541 12.198 11.375", "O 11.649 3.005 8.952", "O 11.630 9.910 4.339", "O 8.270 2.626 0.529", "O 5.465 12.077 0.905", "O 12.750 2.954 5.058", "O 10.147 12.176 4.776", "O 7.885 7.822 11.168", "O 0.566 12.152 12.613", "O 5.643 10.152 11.036", "O 5.228 10.085 3.105", "O 8.588 10.182 3.330", "O 4.294 5.573 4.425", "O 3.540 9.377 0.295", "O 12.725 4.174 2.436", "O 10.493 5.907 10.876", "O 2.579 0.350 6.291", "O 0.129 7.035 9.298", "O 7.699 4.984 5.763", "O 5.021 4.851 1.903", "O 5.430 7.524 9.600", "O 7.909 2.213 5.363", "O 7.315 5.383 9.733", "O 1.387 5.473 5.072", "O 5.285 1.892 6.353", "O 3.585 8.480 4.641", "O 10.141 10.092 7.393", "O 7.571 12.628 3.578", "O 0.628 4.685 10.663", "O 1.022 8.102 5.006", "O 9.702 12.707 8.850", "O 2.197 4.491 0.569", "O 11.352 7.287 6.610", "O 9.135 7.733 1.710", "O 2.807 6.985 11.538", "O 5.200 12.170 8.542", "O 6.399 7.628 3.267", "O 4.542 0.169 4.131"], "greatest_shear_stress_from_being_held_cubic_GPa": 2.6}, "network_in_r²SCAN": {"percent_of_atoms_by_their_number_of_bonds": {"In": {"4": 6, "5": 56, "6": 36, "7": 3}, "Mg": {"4": 33, "5": 67}, "Zn": {"3": 4, "4": 79, "5": 12, "6": 4}, "O": {"3": 14, "4": 83, "5": 2}}, "bonds'_quartiles_Å": {"In–O": [2.107, 2.152, 2.218], "Mg–O": [1.98, 2.018, 2.086], "Zn–O": [1.954, 1.99, 2.049]}, "percent_of_linked_polyhedra_that_share": {"a corner": 77, "an edge": 22, "a face": 0}, "radius_of_a_cell's_widest_void_to_the_nuclei_Å": 2.7, "Bragg_strength": 0.2, "percent_of_crystal-like_atoms": 8, "mean_Bader_charges_e": {"In": 1.9, "Mg": 1.75, "Zn": 1.29, "O": -1.34}}, "edge_states_in_HSE06": {"highest_filled": {"atoms_that_it_is_spread_over": 15, "percent_on": {"In": 2, "Mg": 1, "Zn": 15, "O": 83}}, "lowest_empty": {"atoms_that_it_is_spread_over": 141, "percent_on": {"In": 31, "Mg": 5, "Zn": 14, "O": 51}}}, "warnings_on_these_values": ["permittivities: soft_polar_mode", "DD-PBE0's ε∞: coarse_field_mesh"], "values": {"gap, in eV": {"r²SCAN": 1.07, "TASK": 1.97, "HSE06": 2.12, "HISS": 2.97, "DD-PBE0": 2.95, "DD-RSH-CAM": 3.76}, "valence edge against a reference at the O atoms, in eV": {"r²SCAN": -10.32, "TASK": -10.85, "HSE06": -11.12, "HISS": -12.12, "DD-PBE0": -11.64, "DD-RSH-CAM": -12.5}, "conduction edge against a reference at the O atoms, in eV": {"r²SCAN": -9.24, "TASK": -8.88, "HSE06": -9.0, "HISS": -9.16, "DD-PBE0": -8.69, "DD-RSH-CAM": -8.74}, "electron's effective mass, in m₀": {"r²SCAN": 0.225, "TASK": 0.289, "HSE06": 0.253}, "optical permittivity ε∞": {"r²SCAN": 4.27, "DD-PBE0": 3.78}, "ions' part of the static permittivity": {"r²SCAN": 10.4}, "density, in g/cm³": {"r²SCAN": 5.93}, "mean In–O bond, in Å": {"r²SCAN": 2.178}, "mean Mg–O bond, in Å": {"r²SCAN": 2.05}, "mean Zn–O bond, in Å": {"r²SCAN": 2.01}, "mean number of bonds of In": {"r²SCAN": 5.36}, "mean number of bonds of Mg": {"r²SCAN": 4.67}, "mean number of bonds of Zn": {"r²SCAN": 4.17}, "mean number of bonds of O": {"r²SCAN": 3.88}}, "ageing_in_r²SCAN": {"trials": 1291, "distinct_lower_forms_found,_summed_over_their_rounds": 11, "lower_forms_taken": 5, "each_cell's_fall_in_energy_eV": [0.92], "like_trials_afterwards_at_random_sites": 24, "falls_of_over_0.04_eV_in_those": []}, "note_on_the_runs": "A run of the ageing, or of its test, holds up to about 50 relaxations, of which only the longest gives the steps and atoms below. A figure in a warning there is one run's.", "run_times": ["anneals by molecular dynamics, and relaxations with a learned potential, and not DFT, 3 runs (162 atoms): 89 to 756 s each on one shared H100.", "r²SCAN relaxation of the atoms and the volume, in our DFT code, 5 runs (162 atoms): 36 to 220 s each on 16 vCPUs (AMD EPYC, Intel Xeon).", "rough r²SCAN relaxations that age the cell, in our DFT code, 432 runs (161 to 163 atoms): 179 to 2,293 s each on 8 vCPUs (AMD EPYC, Intel Xeon).", "r²SCAN relaxations of the ageing's lower forms, in our DFT code, 4 runs (162 atoms): 48 to 190 s each on 16 vCPUs (AMD EPYC, AMD EPYC 9755, Intel Xeon).", "permittivities by perturbation theory, in r²SCAN and then DD-PBE0, in our DFT code (162 atoms): 81 s on one H100.", "single points in r²SCAN, TASK, HSE06, HISS, DD-PBE0, DD-RSH-CAM, with the search for lower states, in our DFT code (162 atoms): 188 s on one H100.", "effective masses by perturbation theory, in r²SCAN, TASK and HSE06, in our DFT code (162 atoms): 29 s on one H100.", "r²SCAN relaxations that test the cell's ageing, in our DFT code (161 atoms): 1,436 s on 16 vCPUs (AMD EPYC)."]}